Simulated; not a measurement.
{"series": "Selective deposition: Ru(tmm)(CO)₃ [tricarbonyl(trimethylenemethane)ruthenium] on a layer of IMe [1,3-dimethylimidazol-2-ylidene] on each surface", "what_changes": "the surface", "about": "These values are gathered from the members' own records, and the series may have further members that aren't given here. A pair of members is compared in the methods that have both. The methods disagree on it if two put it in opposite orders, each by more than any stated margin, and it's otherwise too close to tell if one is within that margin. Signs are counted likewise. A percentage is null where the mean size is within the margin. Agreement between methods doesn't show that they're right.", "quantities": [{"quantity": "the whole precursor's adsorption energy on the full layer, in eV", "methods_and_checks": ["Plane-wave PAW DFT on slabs in the DFT code. Learned potentials proposed the structures, r²SCAN+rVV10 converged them, and any other method is a single point on those. Energies have no zero-point terms. Each member has the fastest of its searched reactions, by transition-state theory at 250 °C and 10 Pa, so the sort can change along the series. A product can fall back until its by-product leaves, or until a further step uses it up, which is assumed to take a second. An H atom that splits off an arriving molecule on a metal is assumed not to return. The layer is one packing in a small periodic cell, on an ideal slab, and a missing molecule repeats in every cell. A real layer has a range of gaps, and boundaries and dirt, and can spread aside to make room. A co-reactant can also change it, as by hydrolysing a silane's remaining ligands. So these numbers don't say whether a real film grows. No barrier in a layer has been checked against a measurement. Forty cases on layers were searched again, from another seed and with twice the effort. In r²SCAN+rVV10, 76 bound states moved by 0.06 eV on average (5% of the binding), and three were lower by 0.2 to 0.9 eV. 126 reactions' tops moved by 0.15 eV (13% of their mean distance from the gas's level): 12 were lower by 0.2 to 1.3 eV, and 14 higher by 0.2 to 1.0. So the fastest rate at 250 °C moved over a hundredfold on 17 of 75 faces. Both searches share their potentials and their rules for sites, and can miss the same path. These are calculated steps on ideal slabs, and no forecast of whether or where a film grows, even where the methods agree. A rule that we built on such steps called 22 of 50 published cases of selective deposition rightly (44%), where always saying “no selectivity” gets 25."], "members": [{"member": "amorphous SiO₂ with 4.1 OH per nm²", "r²SCAN+rVV10": -0.71, "rev-vdW-DF2": -0.64, "optB88-vdW": -0.9, "HSE06-D3(BJ)": -0.73, "ωB97M-V": -0.75}, {"member": "bare Cu(111)", "r²SCAN+rVV10": -0.48, "rev-vdW-DF2": -0.37, "optB88-vdW": -0.61}, {"member": "bare TiN(100)", "r²SCAN+rVV10": -0.72, "rev-vdW-DF2": -0.59, "optB88-vdW": -0.88}]}, {"quantity": "the energy of the fastest reaction's top on the full layer, from the reactants, in eV", "methods_and_checks": ["Plane-wave PAW DFT on slabs in the DFT code. Learned potentials proposed the structures, r²SCAN+rVV10 converged them, and any other method is a single point on those. Energies have no zero-point terms. Each member has the fastest of its searched reactions, by transition-state theory at 250 °C and 10 Pa, so the sort can change along the series. A product can fall back until its by-product leaves, or until a further step uses it up, which is assumed to take a second. An H atom that splits off an arriving molecule on a metal is assumed not to return. The layer is one packing in a small periodic cell, on an ideal slab, and a missing molecule repeats in every cell. A real layer has a range of gaps, and boundaries and dirt, and can spread aside to make room. A co-reactant can also change it, as by hydrolysing a silane's remaining ligands. So these numbers don't say whether a real film grows. No barrier in a layer has been checked against a measurement. Forty cases on layers were searched again, from another seed and with twice the effort. In r²SCAN+rVV10, 76 bound states moved by 0.06 eV on average (5% of the binding), and three were lower by 0.2 to 0.9 eV. 126 reactions' tops moved by 0.15 eV (13% of their mean distance from the gas's level): 12 were lower by 0.2 to 1.3 eV, and 14 higher by 0.2 to 1.0. So the fastest rate at 250 °C moved over a hundredfold on 17 of 75 faces. Both searches share their potentials and their rules for sites, and can miss the same path. These are calculated steps on ideal slabs, and no forecast of whether or where a film grows, even where the methods agree. A rule that we built on such steps called 22 of 50 published cases of selective deposition rightly (44%), where always saying “no selectivity” gets 25."], "members": [{"member": "amorphous SiO₂ with 4.1 OH per nm²", "note": "O–H* + Ru(tmm)(CO)₃ → O–Ru(CO)₃(tmm·H)*.", "r²SCAN+rVV10": 0.57, "rev-vdW-DF2": 0.7, "optB88-vdW": 0.39, "HSE06-D3(BJ)": 0.62, "ωB97M-V": 0.74}, {"member": "bare Cu(111)", "note": "Ru(tmm)(CO)₃ → Ru(tmm)(CO)₂* + CO*.", "r²SCAN+rVV10": 1.29, "rev-vdW-DF2": 1.39, "optB88-vdW": 1.07}, {"member": "bare TiN(100)", "note": "Ru(tmm)(CO)₃ → Ru(tmm)(CO)₂* + CO*. Its product has a RuC₆H₆O₂ with no bond to the face or the layer. Whether that would stay wasn't calculated.", "r²SCAN+rVV10": 0.36, "rev-vdW-DF2": 0.68, "optB88-vdW": 0.26}]}, {"quantity": "the whole precursor's adsorption energy on the layer with one molecule missing, in eV", "methods_and_checks": ["Plane-wave PAW DFT on slabs in the DFT code. Learned potentials proposed the structures, r²SCAN+rVV10 converged them, and any other method is a single point on those. Energies have no zero-point terms. Each member has the fastest of its searched reactions, by transition-state theory at 250 °C and 10 Pa, so the sort can change along the series. A product can fall back until its by-product leaves, or until a further step uses it up, which is assumed to take a second. An H atom that splits off an arriving molecule on a metal is assumed not to return. The layer is one packing in a small periodic cell, on an ideal slab, and a missing molecule repeats in every cell. A real layer has a range of gaps, and boundaries and dirt, and can spread aside to make room. A co-reactant can also change it, as by hydrolysing a silane's remaining ligands. So these numbers don't say whether a real film grows. No barrier in a layer has been checked against a measurement. Forty cases on layers were searched again, from another seed and with twice the effort. In r²SCAN+rVV10, 76 bound states moved by 0.06 eV on average (5% of the binding), and three were lower by 0.2 to 0.9 eV. 126 reactions' tops moved by 0.15 eV (13% of their mean distance from the gas's level): 12 were lower by 0.2 to 1.3 eV, and 14 higher by 0.2 to 1.0. So the fastest rate at 250 °C moved over a hundredfold on 17 of 75 faces. Both searches share their potentials and their rules for sites, and can miss the same path. These are calculated steps on ideal slabs, and no forecast of whether or where a film grows, even where the methods agree. A rule that we built on such steps called 22 of 50 published cases of selective deposition rightly (44%), where always saying “no selectivity” gets 25."], "members": [{"member": "bare Cu(111)", "r²SCAN+rVV10": -0.58, "rev-vdW-DF2": -0.42, "optB88-vdW": -0.68}, {"member": "bare TiN(100)", "r²SCAN+rVV10": -0.83, "rev-vdW-DF2": -0.55, "optB88-vdW": -0.89}]}, {"quantity": "the energy of the fastest reaction's top on the layer with one molecule missing, from the reactants, in eV", "methods_and_checks": ["Plane-wave PAW DFT on slabs in the DFT code. Learned potentials proposed the structures, r²SCAN+rVV10 converged them, and any other method is a single point on those. Energies have no zero-point terms. Each member has the fastest of its searched reactions, by transition-state theory at 250 °C and 10 Pa, so the sort can change along the series. A product can fall back until its by-product leaves, or until a further step uses it up, which is assumed to take a second. An H atom that splits off an arriving molecule on a metal is assumed not to return. The layer is one packing in a small periodic cell, on an ideal slab, and a missing molecule repeats in every cell. A real layer has a range of gaps, and boundaries and dirt, and can spread aside to make room. A co-reactant can also change it, as by hydrolysing a silane's remaining ligands. So these numbers don't say whether a real film grows. No barrier in a layer has been checked against a measurement. Forty cases on layers were searched again, from another seed and with twice the effort. In r²SCAN+rVV10, 76 bound states moved by 0.06 eV on average (5% of the binding), and three were lower by 0.2 to 0.9 eV. 126 reactions' tops moved by 0.15 eV (13% of their mean distance from the gas's level): 12 were lower by 0.2 to 1.3 eV, and 14 higher by 0.2 to 1.0. So the fastest rate at 250 °C moved over a hundredfold on 17 of 75 faces. Both searches share their potentials and their rules for sites, and can miss the same path. These are calculated steps on ideal slabs, and no forecast of whether or where a film grows, even where the methods agree. A rule that we built on such steps called 22 of 50 published cases of selective deposition rightly (44%), where always saying “no selectivity” gets 25."], "members": [{"member": "bare Cu(111)", "note": "Ru(tmm)(CO)₃ → Ru(tmm)(CO)₂* + CO*. Somewhere on its path inhibitors have moved across the face, with no barrier calculated for that.", "r²SCAN+rVV10": 0.12, "rev-vdW-DF2": 0.91, "optB88-vdW": 0.87}, {"member": "bare TiN(100)", "note": "Ru(tmm)(CO)₃ → Ru(tmm)(CO)₂* + CO*.", "r²SCAN+rVV10": 0.65, "rev-vdW-DF2": 0.92, "optB88-vdW": 0.54}]}]}